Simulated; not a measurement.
{"material": "I4/mmm Pt₂Si(100) on P-4m2 InGaAs₂(100) [zincblende (110)]", "family": "metals on semiconductors and insulators", "design": {"substrate": "InGaAs2", "film": "Pt2Si", "fit": 1}, "method": "One abrupt interface between two stoichiometric slabs in vacuum, at 0 K, with the film strained to the substrate. Indices are on the axes of each space group's standard setting. Each crystal was relaxed beforehand in r²SCAN+rVV10 in VASP. The learned potential PET-MAD ranked its faces and endings, and with D3 chose the arrangement, and but for magnetic metals and some other magnets set the film's thinning and inner displacements and each slab's far face, which DFT holds as they are. r²SCAN+rVV10 in our DFT code (PAW, 480 eV, dipole correction) relaxed up to 6 Å on each side of the interface, and the same atoms of each slab alone, for up to three pairs of endings. The values are those of the pair with the highest work of separation less the cost of its two cuts, which is the potential's less what the bare slabs gain in DFT. Band edges are those of the unstrained bulk crystals in HSE06, plus any spin–orbit shift from r²SCAN in VASP, lined up by the atoms' potentials in each slab's middle, and followed to the interface along any field there.", "check_against_measurements": {"summary": "The barriers were compared with published measurements on 249 pairs, whatever face was measured and with a pair's two barriers related by its measured gap, and were 0.45 eV off for electrons and 0.53 for holes (root mean square), with the largest misses on wide gaps. Their differences between two substrates under one metal beat predicting none, though for electrons only narrowly without the gaps of over 5 eV, but those between two metals on one substrate didn't: they were 0.44 eV off against 0.38, though 70% of those measured at 0.2 eV or more had the right sign. The works were compared with those of 62 pairs, mostly from liquid drops on ceramics or glass and then raised by 28% (the median by which the solid metals' calculated surface energies exceed their liquids' measured surface tensions), and were 0.76 J/m² too high on average, most of all on nitrides, SiC and diamond, and their differences were worse than predicting none (1.04 against 0.54 J/m²). The dipole is unchecked. Where two metals' barriers were calculated to differ by 0.65 eV or more, the measured difference was typically a third of that, so a ranking of metals is the calculation's, and may not hold in real contacts. The 25 electron barriers that were calculated at 0.6 eV or less, with 1.5 eV or more for holes, were 0.5 eV too low on average. About a fifth of the library was added after this comparison: most of its magnets, ordered alloys and semimetals, every crystal of over 24 atoms, and those with Pr, Nd or a noble gas. Eleven electron barriers with those metals, seven of them Cr's, were then 0.77 eV off, or 0.43 without Cr on BN, which was 2.2 eV too low. Three more were stopped unfinished.", "properties": {"electron barrier": {"bar": "missed, with an error in a change of substrate of 0.63 eV, against a bar of 0.40 and 1.31 for predicting no change", "least_change_taken_as_resolved": "0.65 eV"}, "hole barrier": {"bar": "missed, with an error in a change of substrate of 0.80 eV, against a bar of 0.40 and 1.71 for predicting no change", "least_change_taken_as_resolved": "0.8 eV"}}, "failed": {"a barrier's change between two metals on one substrate": "an error of 0.44 eV, against a bar of 0.40 and 0.38 for predicting no change", "work of separation": "an error in a change of 1.04 J/m², against a bar of 0.45 and 0.54 for predicting no change"}}, "known_limit": "Against measurements of liquid metals on crystals with a gap, this method's works of separation did worse than predicting no change. They are those of ideal, clean faces, and can be many times the measured ones, above all on diamond, SiC and nitrides.", "warnings": ["Under this face, InGaAs₂'s ordered cell has planes with unlike shares of In and Ga, where a random alloy's are alike. So its bare levels and the values belong to this ordering and ending, and needn't be the alloy's.", "InGaAs₂ is a small ordered cell, which stands for a crystal whose mixed atoms are usually disordered. Its gap and band edges may differ from a random one's by a few tenths of an eV.", "Nothing tests how far the two crystals would react in time, or whether this interface could be grown. Other faces, endings or oxygen contents can give very different values."], "caution": "Some of these results are doubtful; see the notes after them.", "substrate": {"formula": "InGaAs2", "space_group": "P-4m2", "lattice_lengths_A": [4.129, 4.129, 5.929], "face": "(100)", "cells_in_the_ending": 1, "outer_planes_before_relaxing": "InAs, GaAs at 2.1 Å", "on_the_relaxed_bare_face": "each element's outermost atom lies at a depth of 0.0 Å for As, 0.6 Å for In and 2.2 Å for Ga", "hse06_gap_eV": 0.56, "r2scan_rvv10_gap_without_spin_orbit_coupling_eV": 0.33, "spin_orbit_coupling_included": true, "bare_ionisation_energy_eV": 4.96, "bare_electron_affinity_eV": 4.4}, "film": {"formula": "Pt2Si", "space_group": "I4/mmm", "lattice_lengths_A": [3.938, 3.938, 5.954], "face": "(100)", "cells_in_the_ending": 1, "outer_planes_before_relaxing": "Pt₂Si, Pt₂Si at 2.0 Å", "on_the_relaxed_bare_face": "each element's outermost atom lies at a depth of 0.0 Å for Si and 0.2 Å for Pt", "note": "The lattice lengths are the unstrained crystal's, and the bare levels the strained film's.", "bare_work_function_eV": 5.4}, "fit": "1 cell of Pt₂Si(100) on 1 of InGaAs₂(100), with [010] along [010], in 24.5 Å² and 42 atoms; the film is strained by +4.8% and −0.4% in the plane and −2.5% along its normal", "values": {"electron_barrier_eV": -0.0, "hole_barrier_eV": 0.56, "work_of_separation_J_per_m2": 1.66, "shortest_distance_across_A": 2.44, "interface_dipole_eV": 1.0}, "standard_errors": {"work_of_separation_J_per_m2": 0.01, "electron_barrier_eV": 0.22, "hole_barrier_eV": 0.22, "interface_dipole_eV": 0.2, "shortest_distance_across_A": 0.02}, "definitions": {"electron_barrier_eV": "The substrate's conduction edge less the Fermi level.", "hole_barrier_eV": "The Fermi level less the substrate's valence edge.", "work_of_separation_J_per_m2": "The energy to part the interface into two relaxed slabs, with the film still strained.", "shortest_distance_across_A": "The shortest distance between an atom of the substrate and one of the film.", "interface_dipole_eV": "How far joining raises the film's levels against the substrate's, from where a common vacuum level puts them.", "standard_errors": "Rough allowances for tied endings, a field in a slab, charge in r²SCAN's bands or a semimetal's gap on the k-mesh. They aren't statistical, and leave out the method's own error."}, "search": ["the learned potential PET-MAD, with D3's dispersion, relaxed 32 placings of 2 pairs of endings, and has a work of separation of 1.74 J/m² for this one", "InGaAs₂ ends, before relaxing and in one cell of its face, in InAs, GaAs at 2.1 Å", "Pt₂Si ends, before relaxing and in one cell of its face, in Pt₂Si, Pt₂Si at 2.0 Å", "InGaAs₂'s indices are on its ordered cell's axes, and its (100) is the (110) face of its parent zincblende"], "other_endings": ["in the same DFT with InGaAs₂ ending in GaAs, InAs at 2.1 Å, which ranks 0.02 J/m² behind: electron barrier −0.17 eV, hole barrier 0.73 eV, dipole +0.95 eV and work of separation 1.64 J/m², with a bare ionisation energy of 5.18 eV for InGaAs₂ and Pt–Ga nearest across (its joined cell's furthest atom, of Ga, moved 0.36 Å; less sure, for charge in r²SCAN's own bands and a negative barrier)", "another pair of endings ties with the first, in this ranking or in the potential's alone, so its values could have come first"], "bonding": "shortest distance across 2.44 Å (Pt–As, the film's atom first); contacts within 1.17 times their covalent radii and 0.7 Å of both atoms' shortest: Pt–As 8.2 per nm² at 2.44–2.97 Å, Si–In 4.1 per nm² at 2.84 Å, Pt–In 8.2 per nm² at 2.93–2.95 Å", "structure": {"cell_A": [[4.129, 0.0, 0.0], [0.0, 5.929, 0.0], [0.0, 0.0, 48.0]], "symbols": "Ga As In As Ga As In As Ga As In As Ga As In As Ga As In As Ga As In As Pt Pt Si Pt Pt Si Pt Pt Si Pt Pt Si Pt Pt Si Pt Pt Si", "substrate_atoms": 24, "positions_from_the_learned_potential_A": [[2.06, 2.57, 7.41], [4.12, 1.47, 6.64], [0.0, 0.03, 8.87], [2.06, 4.35, 9.07], [2.07, 2.94, 11.11], [0.0, 1.56, 11.04], [0.0, 0.0, 13.14], [2.06, 4.33, 13.14], [2.06, 2.96, 15.21], [0.0, 1.6, 15.21], [0.0, 0.0, 17.27], [2.06, 4.33, 17.27], [2.06, 2.96, 19.34], [0.0, 1.6, 19.34], [0.0, 0.0, 21.4], [2.06, 4.33, 21.4], [2.06, 2.96, 23.47], [0.0, 1.6, 23.47], [4.12, 0.02, 25.56], [2.06, 4.35, 25.5], [2.06, 2.97, 27.52], [4.12, 1.62, 27.64], [4.12, 0.01, 29.7], [2.06, 4.3, 29.59], [4.09, 0.25, 41.25], [4.09, 3.45, 41.25], [2.03, 4.82, 41.36], [2.03, 3.29, 39.4], [2.03, 0.41, 39.4], [4.1, 1.85, 39.5], [4.1, 0.35, 37.52], [4.1, 3.35, 37.52], [2.03, 4.82, 37.52], [2.03, 3.32, 35.61], [2.03, 0.39, 35.6], [4.1, 1.85, 35.61], [4.09, 0.33, 33.7], [4.1, 3.39, 33.74], [2.03, 4.82, 33.62], [2.03, 3.23, 31.78], [2.03, 0.47, 31.77], [4.09, 1.92, 31.84]], "relaxed_positions_A": [[2.06, 2.57, 7.41], [4.12, 1.47, 6.64], [0.0, 0.03, 8.87], [2.06, 4.35, 9.07], [2.07, 2.94, 11.11], [0.0, 1.56, 11.04], [0.0, 0.0, 13.14], [2.06, 4.33, 13.14], [2.06, 2.96, 15.21], [0.0, 1.6, 15.21], [0.0, 0.0, 17.27], [2.06, 4.33, 17.27], [2.06, 2.96, 19.34], [0.0, 1.6, 19.34], [0.0, 0.0, 21.4], [2.06, 4.33, 21.4], [2.06, 2.96, 23.47], [0.0, 1.6, 23.47], [4.12, 0.03, 25.57], [2.06, 4.36, 25.5], [2.05, 2.98, 27.52], [4.12, 1.64, 27.64], [4.11, 0.01, 29.72], [2.05, 4.32, 29.59], [4.1, 0.23, 41.26], [4.1, 3.43, 41.26], [2.04, 4.79, 41.37], [2.04, 3.26, 39.42], [2.04, 0.39, 39.41], [4.1, 1.83, 39.52], [4.1, 0.32, 37.53], [4.1, 3.33, 37.53], [2.04, 4.79, 37.53], [2.04, 3.29, 35.62], [2.04, 0.35, 35.6], [4.1, 1.81, 35.63], [4.1, 0.31, 33.7], [4.1, 3.35, 33.75], [2.04, 4.77, 33.64], [2.04, 3.22, 31.77], [2.04, 0.4, 31.77], [4.1, 1.9, 31.84]], "largest_force_eV_per_A": 0.013}, "notes_on_the_results": {"warnings": ["The Fermi level has reached r²SCAN's own conduction band, whose carriers hold it back, so the barriers are less sure. The edges are read just behind the relaxed atoms.", "A negative barrier's size isn't reliable, since the edges were corrected after the charge had settled, and the k-mesh misses the band's extremum. It means that there is little or no barrier, and that the other is about the gap."]}, "run_times": ["structure search with the learned potential PET-MAD and D3 (42 atoms): 83 s on 16 vCPUs (Intel Xeon).", "r²SCAN+rVV10 potentials and edges of a bulk crystal in our DFT code (4 atoms): 6 s on 16 vCPUs (AMD EPYC).", "HSE06 band edges of a bulk crystal in our DFT code (4 atoms): 7 s on 16 vCPUs (AMD EPYC).", "r²SCAN+rVV10 relaxation of a slab in our DFT code, 5 runs (18 to 42 atoms): 19 to 155 s each on 16 vCPUs (AMD EPYC).", "r²SCAN+rVV10 single point of a slab in our DFT code, 5 runs (18 to 42 atoms): 23 to 102 s each on 16 vCPUs (AMD EPYC)."]}